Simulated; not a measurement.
{"property": "how strain changes a point defect's energies", "host": "zinc-blende GaP", "formula": "GaP", "defect": "Si on a site of P", "symbol": "Si_P", "method": "Plane-wave PAW DFT, in a supercell of 256 sites with one k-point away from Γ, Gaussian smearing of 0.01 eV and no symmetry, at 0 K and without vibrations, dispersion or spin–orbit coupling. Each charge starts from its own lowest site, structure and spin, which a search of many sites, rebonded shapes and random moves had found in r²SCAN and HSE06, without strain and with an older build. HSE06 relaxed the atoms to 0.005 eV/Å without strain, and to 0.01 at each strain of the series. DD-r²SCAN and r²SCAN each moved the atoms again, without strain. Each method has its own lattice and elastic constants, and its cutoff's middle is 390 eV in HSE06, 450 eV in DD-r²SCAN and 450 eV in r²SCAN. DD-r²SCAN is a dielectric-dependent global hybrid on r²SCAN, whose 10.7% of exact exchange is the inverse of r²SCAN's optical permittivity. G₀W₀ gives only the slope of the host's gap, on r²SCAN's orbitals and lattice and among 6×6×6 k-points. Each relaxed cell was searched for lower electronic states, with an open shell's net spin held. A strained one starts from the unstrained structure and magnetic order, so another form may come lower under strain. Dipoles come from the stress less the perfect supercell's, averaged over the defect's own symmetry. Charged formation energies have Kumagai and Oba's correction, with r²SCAN's static permittivity and its slope in the strain. Their dipoles take the band edge's own slope, in place of the program's estimated offset.", "known_error": "Against measurements, and as a share of their mean size, HSE06 missed the volumes of 12 dopants in Si, Ge, GaAs and diamond by 20% on average, the pressure shifts of 16 levels in Si, Ge, GaAs and InP by 19%, and the traceless dipoles of 6 defects in Si and diamond by 26%, with every clear sign right. Most of those levels' shifts are largely the band's own. No other host was checked, and so no oxide or nitride.", "definitions": "Strain and stress are positive in tension. The conventional cell's a lies along x and its b in the plane of x and y, and tensors are listed as xx, yy, zz, yz, xz and xy. The elastic dipole is minus the formation energy's slope in the strain, with the atoms' chemical potentials fixed. The relaxation volume is that energy's slope in the pressure, where 1 Å³ is 6.24 meV/GPa. It's the crystal's change of volume at a fixed number of sites. An atom's listed neighbours are only its nearest, and may leave out bonds that are over about a tenth longer. A charged defect's values depend on where its electrons go, and have the Fermi level tied to the valence band's top unless they name the conduction band. Where a strain splits either edge, dipoles and slopes take its mean, while the series takes the highest valence state and the lowest conduction one. Under biaxial strain the crystal is a film on the named plane with a free face, and under uniaxial stress a bar along the named direction with free sides, both by linear elasticity. Slopes are for the printed orientation under each equivalent plane or direction. The series takes at each sign the one that lowers the energy most, as if the defect could turn. Each charge is oriented and turned by itself, so the difference of two charges' printed slopes needn't be a level's.", "notes": ["The series has no value for the charge 0 at any strain, since its run didn't finish."], "host_crystal": {"space_group": "F-43m", "a_b_c_Å": {"HSE06": [5.465, 5.465, 5.465], "DD-r²SCAN": [5.444, 5.444, 5.444], "r²SCAN": [5.452, 5.452, 5.452]}, "volume_per_atom_Å3": {"HSE06": 20.4, "DD-r²SCAN": 20.17, "r²SCAN": 20.26}, "bulk_modulus_GPa": {"HSE06": 88, "DD-r²SCAN": 91, "r²SCAN": 88}, "elastic_constants_in_HSE06_GPa": {"C11": 142, "C12": 61, "C44": 72}, "band_gap_eV": {"HSE06": 2.27, "DD-r²SCAN": 2.35, "r²SCAN": 1.85}, "gap_under_pressure_meV_per_GPa": {"HSE06": -20.1, "DD-r²SCAN": -17.8, "r²SCAN": -19.1, "G₀W₀": -13.3}, "dipole_to_add_per_unit_charge_for_the_conduction_band_in_HSE06_eV": [-1.8, -1.8, -1.8, 0.0, 0.0, 0.0]}, "states": [{"charge": 0, "net_spin_μB": 1, "structure_in_HSE06": {"point_group_within_0.04_Å": "3m", "in_words": "One Si has 4 Ga at 2.37 to 2.50 Å, and lies on a site of P, which in the perfect crystal has 4 neighbours at a mean 2.37 Å. The largest moments, in μB, are 0.22 on Si and 0.12 on Ga.", "nearest_atoms_Å": ["Si 0.00 0.00 0.00", "Ga -1.45 -1.33 1.33", "Ga 1.33 1.45 1.33", "Ga 1.33 -1.33 -1.45", "Ga -1.44 1.44 -1.44"]}, "Bader_charges_and_volumes_in_HSE06": "Si -0.31 e and 24.0 Å³; the perfect host's Ga +0.97 e and 14.6 Å³; the perfect host's P -0.97 e and 26.2 Å³", "elastic_dipole_eV": {"HSE06": [2.5, 2.5, 2.5, 1.9, -1.9, 1.9], "DD-r²SCAN": [2.4, 2.4, 2.4, 2.1, -2.1, 2.1], "r²SCAN": [2.2, 2.2, 2.2, 2.1, -2.1, 2.1]}, "relaxation_volume_Å3": {"HSE06": 4.6, "DD-r²SCAN": 4.2, "r²SCAN": 4.0}, "slopes_of_the_formation_energy": {"meV_per_%_of_biaxial_strain": {"(0 0 1), (0 1 0), (1 0 0)": {"HSE06": -29, "DD-r²SCAN": -27, "r²SCAN": -25}}, "meV_per_%_of_strain_under_uniaxial_stress": {"[1 1 0], [1 0 -1], [0 1 1]": {"HSE06": -34, "DD-r²SCAN": -34, "r²SCAN": -34}, "[1 -1 0], [0 1 -1], [1 0 1]": {"HSE06": 6, "DD-r²SCAN": 8, "r²SCAN": 9}}}}, {"charge": -1, "net_spin_μB": 0, "structure_in_HSE06": {"point_group_within_0.04_Å": "-43m", "in_words": "One Si has 4 Ga at 2.35 Å, and lies on a site of P, which in the perfect crystal has 4 neighbours at a mean 2.37 Å.", "nearest_atoms_Å": ["Si 0.00 0.00 0.00", "Ga -1.36 -1.36 1.36", "Ga -1.36 1.36 -1.36", "Ga 1.36 1.36 1.36", "Ga 1.36 -1.36 -1.36"]}, "Bader_charges_and_volumes_in_HSE06": "Si -0.28 e and 22.9 Å³", "elastic_dipole_eV": {"HSE06": [2.2, 2.2, 2.2, 0.0, 0.0, 0.0], "DD-r²SCAN": [2.2, 2.2, 2.2, 0.0, 0.0, 0.0], "r²SCAN": [2.0, 2.0, 2.0, 0.0, 0.0, 0.0]}, "relaxation_volume_Å3": {"HSE06": 4.1, "DD-r²SCAN": 3.9, "r²SCAN": 3.7}, "relaxation_volume_with_the_Fermi_level_at_the_conduction_band_Å3": {"HSE06": 7.3, "DD-r²SCAN": 6.8, "r²SCAN": 6.8}, "slopes_of_the_formation_energy": {"meV_per_%_of_biaxial_strain": {"(0 0 1), (0 1 0), (1 0 0)": {"HSE06": -26, "DD-r²SCAN": -25, "r²SCAN": -23}}, "meV_per_%_of_strain_under_uniaxial_stress": {"[1 1 0], [1 -1 0], [1 0 -1], [0 1 1], [0 1 -1], [1 0 1]": {"HSE06": -12, "DD-r²SCAN": -12, "r²SCAN": -11}}}}], "levels": [{"transition": "(0/-1)", "above_the_valence_band_eV": {"HSE06": 0.17, "DD-r²SCAN": 0.21, "r²SCAN": 0.05}, "growth_of_its_distance_from_the_valence_band_meV_per_GPa": {"HSE06": -3, "DD-r²SCAN": -2, "r²SCAN": -2}, "growth_of_its_distance_from_the_conduction_band_meV_per_GPa": {"HSE06": -17, "DD-r²SCAN": -16, "r²SCAN": -18}}], "agreement_of_the_methods": "Each of the defect's volumes and slopes has 3 methods. Of the 9 that aren't close to zero, they agree on every sign, and their range is a median 9% of the largest size.", "series_in_HSE06": {"hydrostatic_pressure": {"volume_change_%": [-1.5, 0.0, 1.5], "pressure_GPa": [1.36, 0.0, -1.27], "band_gap_eV": [2.246, 2.271, 2.295], "charge_0": {"change_in_formation_energy_meV": [null, 0, null], "mean_distance_from_Si_to_its_4_nearest_Ga_Å": [null, 2.402, null]}, "charge_-1": {"change_in_formation_energy_meV": [34, 0, -35], "mean_distance_from_Si_to_its_4_nearest_Ga_Å": [2.344, 2.355, 2.366]}, "(0/-1)_above_the_valence_band_eV": [null, 0.17, null]}, "biaxial_strain_on_(0 0 1)_unless_another_is_named": {"strain_%": [-2.0, -1.0, 0.0, 1.0, 2.0], "stress_GPa": [-3.21, -1.55, 0.0, 1.46, 2.82], "volume_change_per_unit_strain": 1.14, "band_gap_eV": [2.046, 2.16, 2.271, 2.114, 1.959], "rise_of_the_valence_top_beyond_its_mean_slope_meV": [81, 38, 0, 71, 139], "what_spin–orbit_coupling_would_add_to_that_rise_meV": [0, 0, 0, -18, -24], "charge_0": {"change_in_formation_energy_meV": [null, null, 0, null, null], "mean_distance_from_Si_to_its_4_nearest_Ga_Å": [null, null, 2.402, null, null]}, "charge_-1": {"change_in_formation_energy_meV": [-30, -13, 0, -97, -191], "mean_distance_from_Si_to_its_4_nearest_Ga_Å": [2.339, 2.347, 2.355, 2.363, 2.371]}, "(0/-1)_above_the_valence_band_eV": [null, null, 0.17, null, null]}, "uniaxial_stress_along_[1 1 0]_unless_another_is_named": {"strain_%": [-1.0, 0.0, 1.0], "stress_GPa": [-1.5, 0.0, 1.44], "volume_change_per_unit_strain": 0.56, "band_gap_eV": [2.175, 2.271, 2.183], "rise_of_the_valence_top_beyond_its_mean_slope_meV": [60, 0, 34], "what_spin–orbit_coupling_would_add_to_that_rise_meV": [-17, 0, -6], "charge_0": {"change_in_formation_energy_meV": [null, 0, null], "mean_distance_from_Si_to_its_4_nearest_Ga_Å": [null, 2.402, null]}, "charge_-1": {"change_in_formation_energy_meV": [-48, 0, -47], "mean_distance_from_Si_to_its_4_nearest_Ga_Å": [2.351, 2.355, 2.359]}, "(0/-1)_above_the_valence_band_eV": [null, 0.17, null]}}, "run_times": ["HSE06 relaxation and search for lower states of the perfect supercell, in the DFT code (256 atoms): 56 s on one H200.", "HSE06 relaxation and search for lower states, in the DFT code, 2 runs (256 atoms): 2,638 to 4,357 s each on 32 vCPUs (AMD EPYC 9755).", "HSE06 relaxations and searches for lower states under strain of the perfect supercell, in the DFT code, 3 runs (256 atoms): 96 to 100 s each on one H200.", "HSE06 relaxations and searches for lower states under strain of the perfect supercell, in the DFT code (256 atoms): 179 s on one H100.", "HSE06 relaxations and searches for lower states under strain, in the DFT code (256 atoms): 10,160 s on 32 vCPUs (Intel Xeon).", "DD-r²SCAN relaxation and search for lower states of the perfect supercell, in the DFT code (256 atoms): 72 s on one H100.", "DD-r²SCAN relaxation and search for lower states, in the DFT code, 2 runs (256 atoms): 77 to 101 s each on one H100.", "r²SCAN relaxation and search for lower states of the perfect supercell, in the DFT code (256 atoms): 176 s on 32 vCPUs (AMD EPYC).", "r²SCAN relaxation and search for lower states, in the DFT code, 2 runs (256 atoms): 237 to 500 s each on 32 vCPUs (AMD EPYC 9755)."]}